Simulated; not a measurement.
{"series": "Wet etching by H₃O⁺ (hydrolysis), with 3 further water molecules: MF₃–OSi(OH)₃", "what_changes": "the element M", "about": "These values are gathered from the members' own records, and the series may have further members that aren't given here. A pair of members is compared in the methods that have both. The methods disagree on it if two put it in opposite orders, each by more than any stated margin, and it's otherwise too close to tell if one is within that margin. Signs are counted likewise. A percentage is null where the mean size is within the margin. Agreement between methods doesn't show that they're right.", "quantities": [{"quantity": "the free-energy barrier at 25 °C, in kJ/mol, as the largest rise from the separate reactants, their complex or an intermediate", "methods_and_checks": ["Each cluster is a free molecule, whose name gives the bond that breaks after a dash, or as atoms 1 and 2 of its SMILES, and one step's rate isn't a film's etch rate. The functionals' values are def2-TZVPD single points by PySCF 2.15.1, in SMD water unless another continuum is named, on B3LYP-D4's structures, which a learned potential proposed, and with B3LYP-D4's vibrations. Any CCSD(T) is Psi4 1.11's DLPNO, with MP2's correction to the basis limit and ωB97M-V's solvation. The separate reactants are the cluster alone, and the etchant with its waters, each at 1 mol/L but for water, which is pure. Every method's barrier is along the path whose top is the lowest found by ωB97M-V, though it may start from a minimum beside that path, and every method's highest free energy is on that same path, which needn't be the lowest by the other methods. These calculations missed their check against measurements. ωB97M-V's barriers are 13 kJ/mol (17%) off on average for molecules in water, and order 49 of 53 clearly different pairs rightly, but its differences are about as far off as the measured ones are large. Against films' etch rates it's 27 kJ/mol (30%) off for Si, Ge and their compounds, and 44 (54%) too low for metals' oxides. It orders only 24 of 35 clear pairs of films rightly, and wrongly makes nitride faster than silica in dilute HF, and Ge slower than Si in H₂O₂.", {"for": ["SiF₃–OSi(OH)₃"], "about": "H₃O⁺ has to stay beside the bond, and one of its own few waters attacks, so its barrier is probably higher than in a bath. "}, "Water's own path also runs in such a bath, so a barrier above water's doesn't mean that this etchant slows the step.", {"for": ["SnF₃–OSi(OH)₃", "TiF₃–OSi(OH)₃", "ZrF₃–OSi(OH)₃", "HfF₃–OSi(OH)₃"], "about": "A metal starts with at most four neighbours here, fewer than it has in many solids, and so may react far more easily than its film. Its levels include its uptake of water, which is taken to be fast, so they aren't like for like with a nonmetal's. It can take up only the case's own few waters, which it shares with any second metal, so it may still have too few."}], "members": [{"member": "SiF₃–OSi(OH)₃", "note": "Associative.", "PBE0-D3(BJ)": 68.4, "r²SCAN-D4": 63.3, "LC-ωPBE-D3(BJ)": 72.7, "CCSD(T)": 83.1, "ωB97M-V in C-PCM": 83.0}, {"member": "GeF₃–OSi(OH)₃", "note": "Associative.", "ωB97M-V": 35.8, "PBE0-D3(BJ)": 32.5, "r²SCAN-D4": 30.6, "LC-ωPBE-D3(BJ)": 38.0, "ωB97M-V in C-PCM": 51.1}, {"member": "SnF₃–OSi(OH)₃", "note": "Hydrolysis.", "ωB97M-V": 46.7, "PBE0-D3(BJ)": 58.4, "r²SCAN-D4": 50.6, "LC-ωPBE-D3(BJ)": 55.7, "ωB97M-V in C-PCM": 41.6}, {"member": "TiF₃–OSi(OH)₃", "note": "Hydrolysis.", "ωB97M-V": 54.9, "PBE0-D3(BJ)": 48.1, "r²SCAN-D4": 49.9, "LC-ωPBE-D3(BJ)": 50.1, "ωB97M-V in C-PCM": 52.9}, {"member": "ZrF₃–OSi(OH)₃", "note": "Hydrolysis. Its record lists a doubt.", "ωB97M-V": 4.6, "PBE0-D3(BJ)": 26.0, "r²SCAN-D4": 13.4, "LC-ωPBE-D3(BJ)": 13.9, "ωB97M-V in C-PCM": 0.0}, {"member": "HfF₃–OSi(OH)₃", "note": "Hydrolysis. Its record lists a doubt.", "ωB97M-V": 10.2, "PBE0-D3(BJ)": 31.0, "r²SCAN-D4": 18.1, "LC-ωPBE-D3(BJ)": 19.5, "ωB97M-V in C-PCM": 0.0}]}, {"quantity": "the path's highest free energy above the separate reactants at 25 °C, in kJ/mol", "methods_and_checks": ["Each cluster is a free molecule, whose name gives the bond that breaks after a dash, or as atoms 1 and 2 of its SMILES, and one step's rate isn't a film's etch rate. The functionals' values are def2-TZVPD single points by PySCF 2.15.1, in SMD water unless another continuum is named, on B3LYP-D4's structures, which a learned potential proposed, and with B3LYP-D4's vibrations. Any CCSD(T) is Psi4 1.11's DLPNO, with MP2's correction to the basis limit and ωB97M-V's solvation. The separate reactants are the cluster alone, and the etchant with its waters, each at 1 mol/L but for water, which is pure. Every method's barrier is along the path whose top is the lowest found by ωB97M-V, though it may start from a minimum beside that path, and every method's highest free energy is on that same path, which needn't be the lowest by the other methods. These calculations missed their check against measurements. ωB97M-V's barriers are 13 kJ/mol (17%) off on average for molecules in water, and order 49 of 53 clearly different pairs rightly, but its differences are about as far off as the measured ones are large. Against films' etch rates it's 27 kJ/mol (30%) off for Si, Ge and their compounds, and 44 (54%) too low for metals' oxides. It orders only 24 of 35 clear pairs of films rightly, and wrongly makes nitride faster than silica in dilute HF, and Ge slower than Si in H₂O₂.", {"for": ["SiF₃–OSi(OH)₃"], "about": "H₃O⁺ has to stay beside the bond, and one of its own few waters attacks, so its barrier is probably higher than in a bath. "}, "Water's own path also runs in such a bath, so a barrier above water's doesn't mean that this etchant slows the step.", {"for": ["SnF₃–OSi(OH)₃", "TiF₃–OSi(OH)₃", "ZrF₃–OSi(OH)₃", "HfF₃–OSi(OH)₃"], "about": "A metal starts with at most four neighbours here, fewer than it has in many solids, and so may react far more easily than its film. Its levels include its uptake of water, which is taken to be fast, so they aren't like for like with a nonmetal's. It can take up only the case's own few waters, which it shares with any second metal, so it may still have too few."}], "members": [{"member": "SiF₃–OSi(OH)₃", "PBE0-D3(BJ)": 68.4, "r²SCAN-D4": 63.3, "LC-ωPBE-D3(BJ)": 72.7, "CCSD(T)": 83.1, "ωB97M-V in C-PCM": 83.0}, {"member": "GeF₃–OSi(OH)₃", "ωB97M-V": 35.8, "PBE0-D3(BJ)": 32.5, "r²SCAN-D4": 28.0, "LC-ωPBE-D3(BJ)": 38.0, "ωB97M-V in C-PCM": 51.1}, {"member": "SnF₃–OSi(OH)₃", "ωB97M-V": -39.0, "PBE0-D3(BJ)": -18.7, "r²SCAN-D4": -42.8, "LC-ωPBE-D3(BJ)": -24.1, "ωB97M-V in C-PCM": -41.8}, {"member": "TiF₃–OSi(OH)₃", "ωB97M-V": 41.3, "PBE0-D3(BJ)": 45.4, "r²SCAN-D4": 35.2, "LC-ωPBE-D3(BJ)": 48.3, "ωB97M-V in C-PCM": 37.2}, {"member": "ZrF₃–OSi(OH)₃", "ωB97M-V": -37.8, "PBE0-D3(BJ)": -3.3, "r²SCAN-D4": -28.0, "LC-ωPBE-D3(BJ)": -18.9, "ωB97M-V in C-PCM": -66.0}, {"member": "HfF₃–OSi(OH)₃", "ωB97M-V": -48.0, "PBE0-D3(BJ)": -13.3, "r²SCAN-D4": -38.5, "LC-ωPBE-D3(BJ)": -29.5, "ωB97M-V in C-PCM": -83.6}]}]}